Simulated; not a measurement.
{"subject": "Diffusion of O as an interstitial along the coincidence interface of tetragonal MoSi2(110) with Ti-terminated TiN(111)", "series": ["Interstitials diffusing along the coincidence interface of tetragonal MoSi2(110) with Ti-terminated TiN(111), in which the moving element changes", "Diffusion of O as an interstitial along interfaces of MoSi2 (C11b), in which the liner or cap changes"], "method": "Plane-wave PAW r²SCAN, at a cutoff of 540 eV, with no spin–orbit coupling, zero-point energy, tunnelling or entropy. The periodic cell has 135 sites and one defect, 9.0 Å from its images. Its size is fixed, as are the atoms at its second interface, 13.6 Å away through the MoSi2 and 9.6 Å on the other side. The perfect crystal's cell has 81 sites, and meshes that are about as dense. The perfect crystal's lowest form was also relaxed in r²SCAN in a cell of 432 sites. That changes its lowest energy by -0.08 eV in r²SCAN, -0.08 eV in PBEsol and -0.08 eV in RPBE, and the segregation energies count from there. The perfect crystal's barriers are still the smaller cell's. A learned potential proposed the defect's forms and the hops between them, some of several atoms at once, from 4.5 Å into the MoSi2, where heights are negative, to 1.0 Å beyond the interface. The guest wasn't tried on the sites of the TiN or inside that, where it may lie lower. An optimiser of ours then relaxed on r²SCAN's forces the forms that might be lowest, and the forms and saddles of the lowest routes, aiming at 0.03 eV/Å, on 6 k-points and with a Gaussian smearing of 0.25 eV. Those runs had no spin. Hops in which atoms pass from site to site in a ring round the cell, or that take an antisite about half its width from the rest of the defect, were left out. Each relaxed hop was traced from end to end, in steps that move no atom by more than about 1 Å, so a short one may have no points but its ends and its top. No frequencies were calculated. Each energy is a single point on 35 k-points, with a search for lower electronic states, extrapolated from a smearing of 0.15 eV. There the program solves a few k-points and interpolates to the rest, and the search's trials take a coarser mesh. The other methods are such single points on r²SCAN's deciding structures, on 35 k-points, scaled to their own volume of MoSi2: PBEsol (510 eV, lengths × 0.9978) and RPBE (510 eV, lengths × 1.0101). Lengths, charges and moments are r²SCAN's. A route is a chain of hops that carries O on without end, at least partly along the named direction, and its migration barrier is its highest point over that defect's lowest form. Each migration barrier counts from the lowest state in its own cell, so where the interface binds the mover it can have a higher one than the crystal and still carry more.", "known_errors": "In random cases without a gap, a second search, twice as hard and on another potential, changed the easiest direction's value by 0.03 eV on average (2% of the mean value), and by over 0.1 eV in 4 of 32, and the other direction's by 0.02 eV on average (1% of the mean value), and by over 0.1 eV in 3 of 32. In tests, mostly of metals' grain boundaries, a new search in a cell of about twice the area changed the easiest direction's value by 0.15 eV on average (8% of the mean value), and by over 0.1 eV in 7 of 12, and the other direction's by 0.13 eV on average (6% of the mean value), and by over 0.1 eV in 3 of 11. One ordered boundary or interface at 0 K isn't a real one, which is more disordered and has many routes. In MoSi2 and WSi2 a defect's energy can converge slowly with the cell's size. So a weak binding's sign may differ at a lower coverage. ", "lab_check": "This sort missed its lab check, of activation energies along wires' interfaces. Differences between liners or caps were off by 0.39 eV, or 128% of their measured size. Real liners and caps are often amorphous, and ours are crystals.", "clean_interface": {"method": "r²SCAN", "surface_cells_of_wire_and_partner": [4, 9], "angle_between_their_shortest_lattice_vectors_deg": 0.1, "wire_strain_percent": 0, "partner_principal_strains_percent": [0.9, 0.6], "wire_thickness_A": 13.6, "partner_thickness_A": 9.6, "wire_atoms_in_a_full_layer": 12, "wire_atoms_added_at_the_interface": 0, "wires_outer_layers": [{"atoms": 12, "spacing_from_the_partners_first_layer_A": 2.34}], "pairs_across_the_interface": {"Mo-N": {"shortest_A": 3.6}, "Mo-Ti": {"shortest_A": 2.52, "within_3.77_A": {"pairs_per_nm2": 24.0, "mean_A": 3.26}}, "Si-N": {"shortest_A": 3.49}, "Si-Ti": {"shortest_A": 2.47, "within_3.25_A": {"pairs_per_nm2": 19.8, "mean_A": 2.66}}}, "work_of_separation_J_m2": 4.33, "work_of_parting_one_layer_within_the_wire_J_m2": 3.93, "found_by": "learned potentials' searches over translations and the number of the wire's formula units, with the lowest forms relaxed in r²SCAN. The orientation and termination were chosen, and the interface was kept sharp."}, "in_the_perfect_crystal": [{"defect": "O as an interstitial", "searched": {"PET-MAD": {"starts": 34, "forms": 5, "paths": 188}, "r²SCAN": {"forms": 4, "paths": 18, "further_tops_looked_at": 24}}, "forms": [{"form": "A", "O": {"neighbours_A": {"Si": [1.79, 1.79], "Mo": [2.04, 2.04]}, "next_atom_beyond_those_A": 2.54, "Voronoi_volume_A3": 8.7, "Bader_charge_e": -1.67}, "over_the_lowest_form_eV": {"r²SCAN": 0.0}}, {"form": "B", "O": {"neighbours_A": {"Si": [1.6, 1.74], "Mo": [1.98]}, "next_atom_beyond_those_A": 2.5, "Voronoi_volume_A3": 9.4, "Bader_charge_e": -1.72}, "over_the_lowest_form_eV": {"r²SCAN": 0.14}}], "main_hops": [{"hop": 1, "between_forms": ["B", "B"], "atoms_that_move_A": [["O", 0.9]], "O_at_the_top": {"neighbours_A": {"Si": [1.62, 1.92, 1.95], "Mo": [1.99]}, "next_atom_beyond_those_A": 2.79, "Voronoi_volume_A3": 9.2, "Bader_charge_e": -1.74}, "top_over_its_two_ends_eV": {"r²SCAN": [0.05, 0.05]}, "top_over_the_lowest_form_eV": {"r²SCAN": 0.18}}, {"hop": 2, "between_forms": ["B", "A"], "atoms_that_move_A": [["O", 1.44]], "O_at_the_top": {"neighbours_A": {"Si": [1.83, 1.83, 1.88], "Mo": [2.02]}, "next_atom_beyond_those_A": 2.55, "Voronoi_volume_A3": 9.0, "Bader_charge_e": -1.74}, "top_over_its_two_ends_eV": {"r²SCAN": [0.72, 0.86]}, "top_over_the_lowest_form_eV": {"r²SCAN": 0.86}}], "lowest_route_in_any_direction": {"hops_in_a_repeat": 3, "repeat_A": 3.2, "highest_hop": 2, "migration_barrier_eV": {"r²SCAN": 0.86, "PBEsol": 0.87, "RPBE": 0.82}}}], "at_the_interface": [{"defect": "O as an interstitial", "searched": {"PET-MAD": {"starts": 141, "forms": 50, "paths": 100}, "r²SCAN": {"forms": 10, "paths": 11, "further_tops_looked_at": 7}}, "forms": [{"form": "A", "O": {"height_A": 0.18, "neighbours_A": {"Si": [1.75], "Ti": [2.04, 2.07, 2.09], "Mo": [2.23]}, "next_atom_beyond_those_A": 2.72, "Voronoi_volume_A3": 9.4, "Bader_charge_e": -1.57}, "over_the_lowest_form_eV": {"r²SCAN": 0.0}}, {"form": "B", "O": {"height_A": 0.44, "neighbours_A": {"Ti": [1.94, 1.94, 1.96], "Mo": [2.02]}, "next_atom_beyond_those_A": 2.46, "Voronoi_volume_A3": 9.5, "Bader_charge_e": -1.28}, "over_the_lowest_form_eV": {"r²SCAN": 0.05}}, {"form": "C", "O": {"height_A": 0.42, "neighbours_A": {"Ti": [1.94, 1.95, 1.95], "Mo": [2.03]}, "next_atom_beyond_those_A": 2.5, "Voronoi_volume_A3": 9.5, "Bader_charge_e": -1.28}, "over_the_lowest_form_eV": {"r²SCAN": 0.07}}, {"form": "D", "O": {"height_A": 0.18, "neighbours_A": {"Si": [1.73], "Ti": [1.98, 2.06, 2.06], "Mo": [2.24], "N": [2.34]}, "next_atom_beyond_those_A": 2.74, "Voronoi_volume_A3": 9.0, "Bader_charge_e": -1.56}, "over_the_lowest_form_eV": {"r²SCAN": 0.6}}, {"form": "E", "O": {"height_A": -0.0, "neighbours_A": {"Si": [1.74], "Ti": [1.93]}, "next_atom_beyond_those_A": 2.18, "Voronoi_volume_A3": 9.6, "Bader_charge_e": -1.54}, "over_the_lowest_form_eV": {"r²SCAN": 1.17}}], "main_hops": [{"hop": 1, "between_forms": ["A", "E"], "atoms_that_move_A": [["O", 1.68]], "O_at_the_top": {"height_A": 0.26, "neighbours_A": {"Si": [1.68], "Ti": [1.9, 1.92]}, "next_atom_beyond_those_A": 2.34, "Voronoi_volume_A3": 10.2, "Bader_charge_e": -1.52}, "top_over_its_two_ends_eV": {"r²SCAN": [1.55, 0.38]}, "top_over_the_lowest_form_eV": {"r²SCAN": 1.55}}, {"hop": 2, "between_forms": ["A", "D"], "atoms_that_move_A": [["O", 1.68]], "O_at_the_top": {"height_A": -0.02, "neighbours_A": {"Si": [1.88, 2.15], "Ti": [1.99, 2.05], "Mo": [2.09]}, "next_atom_beyond_those_A": 2.56, "Voronoi_volume_A3": 9.7, "Bader_charge_e": -1.55}, "top_over_its_two_ends_eV": {"r²SCAN": [1.62, 1.03]}, "top_over_the_lowest_form_eV": {"r²SCAN": 1.62}}, {"hop": 3, "between_forms": ["B", "E"], "atoms_that_move_A": [["O", 1.58]], "O_at_the_top": {"height_A": 0.08, "neighbours_A": {"Ti": [1.88, 2.04], "Si": [2.02], "Mo": [2.07]}, "next_atom_beyond_those_A": 2.3, "Voronoi_volume_A3": 9.8, "Bader_charge_e": -1.43}, "top_over_its_two_ends_eV": {"r²SCAN": [1.67, 0.54]}, "top_over_the_lowest_form_eV": {"r²SCAN": 1.72}}], "lowest_route_along_[-111]": {"hops_in_a_repeat": 6, "repeat_A": {"[-111]": 4.54, "the normal to [-111]": 7.84}, "highest_hop": 3, "migration_barrier_eV": {"r²SCAN": 1.72, "PBEsol": 1.57, "RPBE": 1.49}}, "lowest_route_along_the_normal_to_[-111]": {"hops_in_a_repeat": 6, "repeat_A": {"[-111]": 4.54, "the normal to [-111]": 7.84}, "highest_hop": 3, "migration_barrier_eV": {"r²SCAN": 1.72, "PBEsol": 1.57, "RPBE": 1.49}}}], "result": {"in the perfect crystal": {"migration_barrier_eV": {"r²SCAN": 0.86, "PBEsol": 0.87, "RPBE": 0.82}}, "along [-111]": {"migration_barrier_eV": {"r²SCAN": 1.72, "PBEsol": 1.57, "RPBE": 1.49}}, "along the normal to [-111]": {"migration_barrier_eV": {"r²SCAN": 1.72, "PBEsol": 1.57, "RPBE": 1.49}}, "segregation_energy_eV_negative_if_bound": {"r²SCAN": -3.87, "PBEsol": -3.58, "RPBE": -3.44}, "easiest_top_over_the_lowest_state_in_the_perfect_crystal_eV": {"r²SCAN": -2.15, "PBEsol": -2.01, "RPBE": -1.95}, "easiest_direction_less_the_perfect_crystal_eV": {"r²SCAN": 0.86, "PBEsol": 0.7, "RPBE": 0.68}, "agreement": "The methods agree on the sign. In r²SCAN, PBEsol and RPBE the migration barrier is higher along the interface. They span 0.18 eV, or 21% of the largest.", "with_the_segregation_energy_counted": {"about": "That difference plus the segregation energy is the change in the activation energy of the flux that this defect carries, while it's dilute and in equilibrium with the perfect crystal. A strongly bound one soon fills its sites, and then gains less. Another defect may carry more.", "easiest_direction_less_the_perfect_crystal_eV": {"r²SCAN": -3.01, "PBEsol": -2.88, "RPBE": -2.76}, "agreement": "The methods agree on the sign. In r²SCAN, PBEsol and RPBE that flux has a lower activation energy along the interface. They span 0.25 eV, or 8% of the largest."}, "log10_rates": {"about": "The common logarithm of (kT/h) exp(−E/kT), per second, with that migration barrier as E. The prefactor is assumed, and entropies and correlation are left out, so it may be off by a few powers of ten. It's for a defect that is already there.", "at_100_C": {"easiest direction": {"r²SCAN": -10.3, "PBEsol": -8.3, "RPBE": -7.2, "spread": 3.1}, "perfect crystal": {"r²SCAN": 1.3, "PBEsol": 1.1, "RPBE": 1.8, "spread": 0.7}}, "at_400_C": {"easiest direction": {"r²SCAN": 0.3, "PBEsol": 1.4, "RPBE": 2.0, "spread": 1.7}, "perfect crystal": {"r²SCAN": 6.7, "PBEsol": 6.6, "RPBE": 7.0, "spread": 0.4}}}}, "structures": {"of": "O as an interstitial, at the interface, relaxed in r²SCAN", "cell_A": [[9.0347, 0.0, 0.0], [4.4959, 7.8367, 0.0], [1.122, 0.6498, 23.1592]], "interface_at_z_A": 11.58, "symbols": "Mo Si Si Mo Si Si Mo Si Si Mo Si Si N N N N N N N N N Ti Ti Ti Ti Ti Ti Ti Ti Ti Mo Si Si Mo Si Si Mo Si Si Mo Si Si Mo Si Si Mo Si Si Mo Si Si Mo Si Si Mo Si Si Mo Si Si Mo Si Si Mo Si Si Mo Si Si Mo Si Si Mo Si Si Mo Si Si Mo Si Si Mo Si Si Mo Si Si Mo Si Si Ti Ti Ti Ti Ti Ti Ti Ti Ti N N N N N N N N N Ti Ti Ti Ti Ti Ti Ti Ti Ti N N N N N N N N N Ti Ti Ti Ti Ti Ti Ti Ti Ti O", "lowest_form_A": [[6.08, 7.78, 22.3], [3.79, 1.31, 22.15], [10.63, 2.57, 22.5], [10.6, 7.78, 22.23], [8.43, 1.29, 22.16], [6.06, 2.59, 22.18], [3.84, 3.87, 22.32], [6.07, 5.16, 22.48], [12.87, 6.44, 22.18], [8.34, 3.87, 22.3], [10.64, 5.1, 22.15], [8.3, 6.46, 22.19], [10.6, 6.02, 18.74], [7.62, 0.83, 18.73], [9.1, 3.43, 18.81], [4.58, 6.04, 18.8], [1.58, 0.82, 18.81], [3.08, 3.43, 18.8], [7.6, 6.05, 18.8], [4.58, 0.82, 18.74], [6.09, 3.43, 18.8], [9.11, 5.2, 19.95], [10.59, 7.78, 19.71], [7.58, 2.53, 19.94], [12.1, 5.19, 19.9], [13.57, 7.78, 19.94], [10.6, 2.55, 20.03], [6.1, 5.18, 20.01], [7.62, 7.78, 19.95], [4.6, 2.54, 19.9], [6.11, 5.19, 1.38], [8.36, 6.5, 1.29], [6.08, 7.79, 1.34], [10.6, 5.19, 1.34], [3.83, 6.49, 1.34], [10.59, 7.79, 1.29], [3.84, 1.26, 1.34], [6.1, 2.57, 1.34], [3.81, 3.86, 1.4], [8.34, 1.25, 1.38], [1.61, 2.59, 1.41], [8.35, 3.88, 1.34], [7.22, 3.23, 3.62], [9.49, 4.55, 3.61], [7.21, 5.84, 3.62], [2.71, 3.23, 3.62], [4.98, 4.55, 3.63], [11.72, 5.84, 3.6], [9.47, 7.15, 3.61], [7.23, 0.62, 3.62], [4.96, 1.91, 3.6], [4.95, 7.15, 3.62], [2.73, 0.62, 3.6], [9.47, 1.92, 3.62], [8.35, 1.28, 5.87], [10.63, 2.6, 5.87], [8.33, 3.89, 5.87], [3.84, 1.28, 5.87], [6.11, 2.6, 5.88], [3.83, 3.9, 5.87], [10.61, 5.2, 5.87], [12.88, 6.51, 5.89], [10.58, 7.8, 5.86], [6.09, 5.2, 5.89], [8.35, 6.51, 5.87], [6.07, 7.8, 5.88], [4.95, 7.16, 8.16], [2.72, 0.64, 8.15], [9.46, 1.93, 8.08], [9.46, 7.16, 8.12], [7.25, 0.65, 8.1], [4.94, 1.94, 8.1], [2.71, 3.26, 8.11], [4.97, 4.56, 8.2], [11.73, 5.86, 8.15], [7.22, 3.26, 8.15], [9.48, 4.57, 8.15], [7.2, 5.86, 8.2], [6.09, 5.26, 10.41], [8.38, 6.54, 10.49], [6.06, 7.86, 10.52], [10.6, 5.22, 10.35], [12.85, 6.55, 10.5], [10.62, 7.8, 10.2], [3.86, 1.3, 10.35], [6.12, 2.47, 10.33], [3.69, 3.85, 10.48], [8.35, 1.28, 10.34], [10.6, 2.56, 10.15], [8.49, 3.83, 10.5], [4.55, 2.55, 12.78], [6.09, 5.12, 12.97], [7.56, 7.74, 12.73], [7.64, 2.55, 12.79], [9.07, 5.17, 12.73], [10.58, 7.74, 12.68], [10.62, 2.56, 12.64], [12.13, 5.17, 12.74], [13.63, 7.75, 12.77], [6.1, 1.68, 13.87], [7.62, 4.28, 13.95], [9.08, 6.9, 13.89], [9.14, 1.67, 13.9], [10.6, 4.29, 13.87], [12.11, 6.9, 13.89], [3.06, 1.66, 13.89], [4.56, 4.28, 13.96], [6.08, 6.91, 13.94], [4.6, 0.8, 15.06], [6.09, 3.4, 15.15], [7.61, 6.04, 15.14], [7.6, 0.8, 15.06], [9.11, 3.42, 15.11], [10.6, 6.04, 15.04], [1.58, 0.8, 15.09], [3.07, 3.42, 15.1], [4.56, 6.04, 15.14], [10.59, 7.77, 16.3], [7.62, 2.55, 16.34], [9.11, 5.15, 16.34], [13.62, 7.79, 16.35], [10.61, 2.55, 16.35], [12.1, 5.15, 16.34], [7.58, 7.79, 16.35], [4.57, 2.55, 16.34], [6.09, 5.17, 16.38], [9.08, 6.9, 17.54], [6.1, 1.7, 17.55], [7.59, 4.3, 17.64], [12.12, 6.9, 17.54], [9.1, 1.68, 17.59], [10.61, 4.3, 17.58], [6.08, 6.9, 17.64], [3.08, 1.68, 17.58], [4.59, 4.3, 17.62], [6.1, 3.49, 11.76]], "top_of_the_easiest_route_A": [[6.08, 7.78, 22.3], [3.79, 1.31, 22.15], [10.63, 2.57, 22.5], [10.6, 7.78, 22.23], [8.43, 1.29, 22.16], [6.06, 2.59, 22.18], [3.84, 3.87, 22.32], [6.07, 5.16, 22.48], [12.87, 6.44, 22.18], [8.34, 3.87, 22.3], [10.64, 5.1, 22.15], [8.3, 6.46, 22.19], [10.6, 6.02, 18.74], [7.62, 0.83, 18.73], [9.1, 3.43, 18.81], [4.58, 6.04, 18.8], [1.58, 0.82, 18.81], [3.08, 3.43, 18.8], [7.6, 6.05, 18.8], [4.58, 0.82, 18.74], [6.09, 3.43, 18.8], [9.11, 5.2, 19.95], [10.59, 7.78, 19.71], [7.58, 2.53, 19.94], [12.1, 5.19, 19.9], [13.57, 7.78, 19.94], [10.6, 2.55, 20.03], [6.1, 5.18, 20.01], [7.62, 7.78, 19.95], [4.6, 2.54, 19.9], [6.12, 5.17, 1.37], [8.37, 6.48, 1.29], [6.09, 7.77, 1.34], [10.62, 5.17, 1.33], [3.84, 6.47, 1.34], [10.6, 7.77, 1.28], [3.86, 1.24, 1.33], [6.11, 2.55, 1.34], [3.83, 3.85, 1.4], [8.36, 1.24, 1.38], [1.62, 2.57, 1.41], [8.36, 3.86, 1.34], [7.25, 3.2, 3.61], [9.52, 4.52, 3.6], [7.24, 5.8, 3.61], [2.74, 3.2, 3.61], [5.01, 4.51, 3.62], [11.74, 5.81, 3.6], [9.49, 7.11, 3.6], [7.26, 0.58, 3.6], [4.98, 1.88, 3.6], [4.98, 7.12, 3.61], [2.76, 0.58, 3.6], [9.5, 1.88, 3.61], [8.4, 1.23, 5.85], [10.67, 2.55, 5.85], [8.37, 3.84, 5.86], [3.88, 1.23, 5.85], [6.15, 2.55, 5.87], [3.87, 3.84, 5.86], [10.65, 5.14, 5.86], [12.92, 6.46, 5.88], [10.62, 7.74, 5.84], [6.13, 5.15, 5.87], [8.38, 6.45, 5.85], [6.11, 7.74, 5.87], [5.01, 7.09, 8.15], [2.77, 0.56, 8.13], [9.52, 1.88, 8.04], [9.49, 7.08, 8.08], [7.3, 0.58, 8.07], [5.0, 1.86, 8.09], [2.77, 3.2, 8.1], [5.02, 4.49, 8.2], [11.78, 5.78, 8.14], [7.26, 3.18, 8.14], [9.53, 4.49, 8.13], [7.25, 5.78, 8.19], [6.17, 5.09, 10.43], [8.42, 6.47, 10.49], [6.1, 7.82, 10.5], [10.66, 5.15, 10.34], [12.93, 6.47, 10.48], [10.64, 7.68, 10.12], [3.92, 1.21, 10.33], [6.08, 2.54, 10.33], [3.78, 3.79, 10.54], [8.5, 1.2, 10.24], [10.67, 2.49, 10.13], [8.49, 3.78, 10.5], [4.57, 2.57, 12.79], [6.06, 5.18, 12.96], [7.57, 7.75, 12.73], [7.67, 2.66, 12.82], [9.06, 5.17, 12.75], [10.47, 7.72, 12.68], [10.62, 2.59, 12.62], [12.13, 5.18, 12.74], [13.62, 7.76, 12.76], [6.06, 1.71, 13.95], [7.59, 4.33, 13.97], [9.05, 6.9, 13.93], [9.1, 1.69, 13.88], [10.6, 4.31, 13.88], [12.08, 6.94, 13.87], [3.07, 1.69, 13.87], [4.55, 4.3, 13.95], [6.06, 6.94, 13.93], [4.57, 0.81, 15.09], [6.07, 3.44, 15.16], [7.59, 6.07, 15.13], [7.56, 0.83, 15.08], [9.1, 3.43, 15.13], [10.59, 6.05, 15.06], [1.56, 0.84, 15.1], [3.07, 3.43, 15.09], [4.53, 6.06, 15.14], [10.58, 7.78, 16.31], [7.61, 2.57, 16.35], [9.09, 5.16, 16.35], [13.61, 7.8, 16.34], [10.6, 2.56, 16.35], [12.09, 5.16, 16.34], [7.56, 7.8, 16.35], [4.56, 2.56, 16.35], [6.07, 5.18, 16.39], [9.07, 6.9, 17.55], [6.1, 1.71, 17.55], [7.59, 4.3, 17.64], [12.12, 6.91, 17.55], [9.1, 1.68, 17.59], [10.6, 4.3, 17.58], [6.08, 6.91, 17.63], [3.08, 1.69, 17.58], [4.58, 4.31, 17.62], [7.0, 1.33, 11.66]]}, "run_times": ["search for forms and paths on the learned potential PET-MAD, 2 runs (82 to 136 atoms): 64 to 1,108 s each on 16 vCPUs (Intel Xeon).", "r²SCAN relaxations of forms, paths and saddles in the DFT code, 66 runs (82 to 136 atoms): 63 to 4,230 s each on 8 vCPUs (AMD EPYC, AMD EPYC 9755, Intel Xeon).", "search for forms and paths on the learned potential PET-MAD, 43 runs (82 to 136 atoms): 1 to 1,017 s each on 8 vCPUs (AMD EPYC, AMD EPYC 9755, Intel Xeon).", "r²SCAN single point, with a search for lower electronic states, in the DFT code, 11 runs (135 to 433 atoms): 36 to 83 s each on one H100.", "PBEsol stresses of the perfect crystal, for its lattice, in the DFT code (3 atoms): 20 s on 16 vCPUs (AMD EPYC).", "PBEsol single point, with a search for lower electronic states, in the DFT code, 6 runs (135 to 433 atoms): 22 to 42 s each on one H100.", "RPBE stresses of the perfect crystal, for its lattice, in the DFT code (3 atoms): 19 s on 16 vCPUs (AMD EPYC).", "RPBE single point, with a search for lower electronic states, in the DFT code, 6 runs (135 to 433 atoms): 25 to 42 s each on one H100.", "r²SCAN relaxations of forms, paths and saddles in the DFT code, 3 runs (82 atoms): 1,279 to 2,006 s each on 32 vCPUs (AMD EPYC 9755).", "r²SCAN single point, with a search for lower electronic states, in the DFT code, 6 runs (81 to 82 atoms): 327 to 573 s each on 8 vCPUs (AMD EPYC, Intel Xeon).", "PBEsol single point, with a search for lower electronic states, in the DFT code, 4 runs (81 to 82 atoms): 200 to 253 s each on 8 vCPUs (AMD EPYC, Intel Xeon).", "RPBE single point, with a search for lower electronic states, in the DFT code, 4 runs (81 to 82 atoms): 152 to 261 s each on 8 vCPUs (AMD EPYC, Intel Xeon).", "r²SCAN relaxation (82 atoms): 105 s on 8 vCPUs (AMD EPYC).", "rev-vdW-DF2 stresses of the perfect crystal, for its lattice, in the DFT code (3 atoms): 36 s on 16 vCPUs (Intel Xeon).", "rev-vdW-DF2 single point, with a search for lower electronic states, in the DFT code, 2 runs (81 to 82 atoms): 183 to 313 s each on 8 vCPUs (AMD EPYC, Intel Xeon).", "r²SCAN relaxation (433 atoms): 20 s on one H100.", "rev-vdW-DF2 single point, with a search for lower electronic states, in the DFT code, 2 runs (432 to 433 atoms): 29 to 45 s each on one H100."]}